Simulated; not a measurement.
{"formula": "Ra3Tc2O8", "space_group": "R-3m", "property": "effective masses", "method": {"name": "r²SCAN without spin–orbit coupling or phonons, as the bare bands' conductivity masses, averaged over each edge's carriers at 300 K", "program": "The DFT code and BoltzTraP2 26.3.1"}, "notes": ["A carrier's mass is the harmonic mean over directions.", "The distance to the next band is the least at one k-point, among the states within 0.1 eV of the edge.", "The masses are averaged over magnetic domains.", "Spin–orbit coupling on its heavy atoms can change the masses markedly.", "The moments are held in their order, which a real crystal may have lost at 300 K. Another order, even of nearly the same energy, can halve or double a heavy mass.", "The remaining notes are on the crystal's structure and ground state.", "Nearly all the compounds of Ra from which the hull is built are copies of like elements' compounds, so a missing competing phase is likelier than usual.", "r²SCAN can choose the wrong magnetic order, or give one to a crystal that really has none."], "caution": "Some of these results are doubtful; see the notes after them.", "structure": {"cell": {"a": 6.034, "c": 22.141}, "sites": [["Ra", "3a", 0, 0, 0], ["Ra", "6c", 0, 0, 0.2034], ["Tc", "6c", 0, 0, 0.4058], ["O", "6c", 0, 0, 0.324], ["O", "18h", 0.169, 0.831, 0.1015]], "relaxed_in": "r²SCAN", "starting_structure": "a guess, made by putting other elements into another crystal's structure, with its cell estimated from like compounds, by learned potentials and a fit to DFT's volumes"}, "values": {"electron_mass_mₑ": 3.3, "electron_masses_by_direction_mₑ": {"in the ab plane": 3.3, "along c": 3.3}, "electron_density_of_states_mass_mₑ": 3.3, "effective_density_of_conduction_states_at_300_K_per_cm3": 1.5e+20, "distance_to_the_next_conduction_band_of_its_spin_eV": 0.04, "hole_mass_mₑ": 9.2, "hole_masses_by_direction_mₑ": {"in the ab plane": 7.4, "along c": 18}, "hole_density_of_states_mass_mₑ": 12, "effective_density_of_valence_states_at_300_K_per_cm3": 9.8e+20, "distance_to_the_next_valence_band_of_its_spin_eV": 0.0}, "ground_state": {"method": "r²SCAN", "program": "dft", "energy_above_hull_meV_per_atom": 23, "magnetic_order": "antiferromagnetic"}, "notes_on_the_results": {"notes": ["Two bands of one spin meet at the valence top, to within 5 meV.", "The gap of these bands, 1.49 eV, is well under HSE06's, 2.74, so their edges may be other states than the real ones, or have other shapes.", "The magnetic cell is twice as large as the crystal's primitive cell. That folds the bands, so the next band can be the same one, brought from another wavevector.", "The remaining notes are on the crystal's structure and ground state.", "Without a U, the gap in r²SCAN of a compound with moments on an open d shell can be several times too narrow."], "on_the_method": {"known_error": "We have no test on magnets or on bands as narrow as its electrons' and holes', whose masses depend strongly on the functional, and whose real carriers often hop as small polarons."}}, "run_times": {"this_property": ["r²SCAN single point with band energies, 6 runs (26 atoms, 100 k-points, spin-polarised): from 41 s (bands at 1 k-point) to 8.3 min (bands at 320 k-points) on 16 vCPUs (Intel Xeon), summing to 28 min.", "BoltzTraP2, band interpolation and Boltzmann transport (26 atoms, 20 bands, 426 irreducible k-points): 8 s on 4 vCPUs (AMD EPYC).", "Together these used 7.6 vCPU-hours."]}}